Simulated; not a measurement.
{"material": "Fd-3m ZnFe₂O₄(100) on I-42m Cu₂ZnSiTe₄(001)", "family": "junctions of semiconductors and insulators", "design": {"substrate": "Cu2ZnSiTe4", "film": "ZnFe2O4", "fit": 1}, "method": "One abrupt interface between two stoichiometric slabs in vacuum, at 0 K, with the film strained to the substrate. Indices are on the axes of each space group's standard setting. Each crystal was relaxed beforehand in r²SCAN+rVV10 in VASP. The learned potential PET-MAD ranked its faces and endings, and with D3 chose the arrangement, and but for magnetic metals and some other magnets set the film's thinning and inner displacements and each slab's far face, which DFT holds as they are. r²SCAN+rVV10 in our DFT code (PAW, 480 eV, dipole correction) relaxed up to 6 Å on each side of the interface, and the same atoms of each slab alone, for up to three pairs of endings. The values are those of the pair with the highest work of separation less the cost of its two cuts, which is the potential's less what the bare slabs gain in DFT. Band edges are those of the unstrained bulk crystals in HSE06, plus any spin–orbit shift from r²SCAN in VASP, lined up by the atoms' potentials in each slab's middle, and followed to the interface along any field there.", "check_against_measurements": {"summary": "The valence offsets were compared with published measurements on 103 pairs, whatever face was measured, and the conduction offsets on 40, many of them derived from measured gaps. They were 0.91 and 0.93 eV off (root mean square). Half of the valence offsets were within 0.38 eV, but 19 missed by over 1 eV, and the worst by 3.9 eV. Sorted afterwards, those with a face that is said to be made neutral by a partly filled plane, or with a warning of a field, did no better than predicting no change, and those with a gap of over 6 eV were about 1.2 eV off. The work and the dipole are unchecked. About a fifth of the library was added after this comparison: most of its magnets, ordered alloys and semimetals, every crystal of over 24 atoms, and those with Pr, Nd or a noble gas.", "properties": {"valence offset": {"bar": "missed, with a mean error in a change of 0.92 eV, against a bar of 0.35 and 1.76 for predicting no change", "least_change_taken_as_resolved": "0.95 eV"}, "conduction offset": {"bar": "missed, with a mean error in a change of 0.70 eV, against a bar of 0.35 and 1.42 for predicting no change", "least_change_taken_as_resolved": "0.95 eV"}}}, "warnings": ["HSE06 can miss a magnet's gap by over 1 eV. It makes those of iron(III)'s and chromium(III)'s oxides too wide, and those of manganese(II)'s compounds too narrow.", "Nothing tests how far the two crystals would react in time, or whether this interface could be grown. Other faces, endings or oxygen contents can give very different values."], "caution": "Some of these results are doubtful; see the notes after them.", "substrate": {"formula": "Cu2ZnSiTe4", "space_group": "I-42m", "lattice_lengths_A": [5.952, 5.952, 11.845], "face": "(001)", "cells_in_the_ending": 1, "outer_planes_before_relaxing": "Cu, Te₂ at 1.4 Å, ZnSi at 3.0 Å (the cut goes through a plane of Cu₂, and leaves it partly filled, with Cu)", "on_the_relaxed_bare_face": "each element's outermost atom lies at a depth of 0.0 Å for Cu, 0.2 Å for Te, 1.7 Å for Zn and 1.8 Å for Si", "hse06_gap_eV": 0.88, "r2scan_rvv10_gap_without_spin_orbit_coupling_eV": 0.5, "spin_orbit_coupling_included": true, "bare_ionisation_energy_eV": 4.71, "bare_electron_affinity_eV": 3.83}, "film": {"formula": "ZnFe2O4", "space_group": "Fd-3m", "lattice_lengths_A": [8.375, 8.375, 8.446], "face": "(100)", "cells_in_the_ending": 1, "outer_planes_before_relaxing": "FeO₂, Zn at 1.1 Å, Fe₂O₄ at 2.2 Å (the cut goes through a plane of Fe₂O₄, and leaves it partly filled, with FeO₂)", "on_the_relaxed_bare_face": "each element's outermost atom lies at a depth of 0.0 Å for O, 0.4 Å for Fe and 1.5 Å for Zn", "space_group_note": "The group is that without the spins. The cell was relaxed in a magnetic order of lower symmetry.", "note": "The lattice lengths are the unstrained crystal's, and the bare levels the strained film's.", "hse06_gap_eV": 2.89, "r2scan_rvv10_gap_without_spin_orbit_coupling_eV": 0.92, "spin_orbit_coupling_included": false, "bare_ionisation_energy_eV": 7.82, "bare_electron_affinity_eV": 4.94}, "fit": "1 cell of ZnFe₂O₄(100) on 1 of Cu₂ZnSiTe₄(001), with [01-1] along [100], in 35.4 Å² and 109 atoms; the film is strained by +0.5% and −0.3% in the plane and −0.3% along its normal", "values": {"valence_offset_eV": -1.7, "conduction_offset_eV": 0.31, "work_of_separation_J_per_m2": 1.13, "shortest_distance_across_A": 1.85, "interface_dipole_eV": 1.41, "alignment": "straddling (type I), with the lower conduction edge in Cu₂ZnSiTe₄ and the higher valence edge in Cu₂ZnSiTe₄"}, "standard_errors": {}, "definitions": {"valence_offset_eV": "The film's valence edge less the substrate's.", "conduction_offset_eV": "The film's conduction edge less the substrate's.", "work_of_separation_J_per_m2": "The energy to part the interface into two relaxed slabs, with the film still strained.", "shortest_distance_across_A": "The shortest distance between an atom of the substrate and one of the film.", "interface_dipole_eV": "How far joining raises the film's levels against the substrate's, from where a common vacuum level puts them."}, "search": ["the learned potential PET-MAD, with D3's dispersion, relaxed 64 placings of 2 pairs of endings, and has a work of separation of 0.99 J/m² for this one", "Cu₂ZnSiTe₄ ends, before relaxing and in one cell of its face, in Cu, Te₂ at 1.4 Å, ZnSi at 3.0 Å (the cut goes through a plane of Cu₂, and leaves it partly filled, with Cu)", "ZnFe₂O₄ ends, before relaxing and in one cell of its face, in FeO₂, Zn at 1.1 Å, Fe₂O₄ at 2.2 Å (the cut goes through a plane of Fe₂O₄, and leaves it partly filled, with FeO₂)", "the potential has no spin, and was given Ga in place of Fe"], "other_endings": ["in the same DFT with ZnFe₂O₄ ending in another arrangement of the same planes, which ranks 0.16 J/m² behind: valence offset −1.74 eV, conduction offset +0.27 eV, dipole +2.37 eV and work of separation 0.85 J/m², with a bare ionisation energy of 8.82 eV for ZnFe₂O₄ and O–Cu nearest across (its joined cell's furthest atom, of Cu, moved 1.30 Å; less sure, for charge in r²SCAN's own bands, states deep in a bare slab's gap, a rearranged joined cell and a rearranged bare slab)"], "bonding": "shortest distance across 1.85 Å (O–Cu, the film's atom first); contacts within 1.17 times their covalent radii and 0.7 Å of both atoms' shortest: O–Cu 2.8 per nm² at 1.85 Å, Fe–Te 5.6 per nm² at 2.75–2.80 Å", "magnetism": ["bulk ZnFe₂O₄ is antiferromagnetic, with 4.1 µB on Fe, which came lowest from 2 collinear starts in VASP's r²SCAN before it was relaxed, by 27 meV for each magnetic atom; longer and non-collinear orders weren't tried, and the real crystal's may differ", "in our DFT code's spheres, which differ from VASP's, its magnetic atoms nearest the interface have 3.4 µB on Fe, against 3.4 µB on Fe at the bare face; inside the slab they have 3.8 µB on Fe", "ZnFe₂O₄'s cells are counted as magnetic ones, and its slab's moments needn't cancel", "ZnFe₂O₄'s edges leave out spin–orbit coupling", "with spins started as in the bulk, the joined cell has 0.0 µB, and its parts 0.0"], "moments_of_the_structures_atoms_bohr_magnetons": [-0.0, -0.0, -0.0, -0.0, -0.0, -0.0, -0.0, -0.0, -0.0, -0.0, -0.0, -0.0, -0.0, -0.0, -0.0, -0.0, -0.0, -0.0, -0.0, -0.0, -0.0, -0.0, -0.0, -0.01, -0.01, -0.01, -0.02, -0.01, -0.02, -0.05, -0.06, -0.07, 0.25, 3.31, 0.41, 0.01, -0.04, 0.14, 3.79, -3.63, -0.12, 0.09, 0.0, -0.17, 0.07, 3.83, -3.85, -0.1, 0.12, -0.0, -0.09, 0.09, 3.83, -3.83, -0.09, 0.08, 0.0, -0.12, 0.11, 3.83, -3.83, -0.12, 0.12, -0.0, -0.08, 0.09, 3.83, -3.83, -0.09, 0.09, 0.0, -0.12, 0.12, 3.83, -3.83, -0.12, 0.12, 0.0, -0.08, 0.09, 3.83, -3.83, -0.08, 0.09, -0.0, -0.12, 0.12, 3.83, -3.83, -0.12, 0.11, 0.0, -0.11, 0.1, 3.87, -3.85, -0.07, 0.16, 0.0, -0.1, 0.13, 3.66, -3.77, -0.08, 0.04, -0.01, -0.29, -3.38, -0.26], "structure": {"cell_A": [[5.952, 0.0, 0.0], [0.0, 5.952, 0.0], [0.0, 0.0, 60.48]], "symbols": "Cu Te Te Zn Si Te Te Cu Cu Te Te Zn Si Te Te Cu Cu Te Te Zn Si Te Te Cu Cu Te Te Zn Si Te Te Cu O Fe O Zn O O Fe Fe O O Zn O O Fe Fe O O Zn O O Fe Fe O O Zn O O Fe Fe O O Zn O O Fe Fe O O Zn O O Fe Fe O O Zn O O Fe Fe O O Zn O O Fe Fe O O Zn O O Fe Fe O O Zn O O Fe Fe O O Zn O Fe O", "substrate_atoms": 32, "positions_from_the_learned_potential_A": [[2.96, 0.04, 7.28], [1.22, 4.36, 7.42], [4.75, 1.61, 7.42], [2.97, 2.97, 8.92], [5.95, 5.95, 8.99], [4.49, 4.51, 10.52], [1.46, 1.44, 10.52], [5.95, 2.98, 11.95], [2.98, 5.95, 11.95], [4.42, 1.54, 13.37], [1.54, 4.42, 13.37], [5.95, 5.95, 14.91], [2.98, 2.98, 14.91], [1.54, 1.54, 16.45], [4.42, 4.42, 16.45], [2.98, 5.95, 17.87], [5.95, 2.98, 17.87], [1.44, 4.51, 19.3], [4.51, 1.44, 19.3], [2.98, 2.98, 20.83], [5.95, 5.95, 20.83], [4.51, 4.51, 22.37], [1.44, 1.44, 22.37], [5.95, 2.98, 23.79], [2.98, 5.95, 23.79], [4.4, 1.55, 25.24], [1.52, 4.43, 25.2], [0.07, 0.05, 26.77], [2.94, 3.02, 26.77], [1.63, 1.48, 28.3], [4.54, 4.34, 28.23], [5.31, 2.15, 29.1], [3.34, 2.97, 53.2], [4.26, 4.35, 52.73], [5.31, 5.75, 52.83], [2.99, 1.86, 51.74], [1.22, 4.35, 50.89], [4.53, 4.24, 50.81], [5.93, 5.84, 51.04], [0.01, 2.94, 50.61], [4.63, 1.45, 50.72], [1.32, 1.41, 50.84], [2.83, 4.31, 49.78], [0.01, 2.66, 48.73], [5.94, 0.02, 48.91], [1.46, 1.29, 48.77], [4.45, 1.32, 48.76], [2.96, 5.95, 48.71], [2.93, 2.64, 48.7], [5.93, 4.37, 47.74], [4.29, 1.4, 46.79], [1.62, 1.24, 46.79], [2.95, 2.81, 46.73], [2.95, 5.79, 46.73], [1.62, 4.22, 46.67], [4.29, 4.38, 46.67], [5.93, 1.32, 45.68], [2.87, 5.63, 44.7], [3.03, 2.97, 44.7], [4.44, 4.3, 44.64], [1.46, 4.3, 44.64], [0.06, 2.97, 44.58], [5.85, 5.63, 44.58], [2.95, 1.32, 43.6], [1.31, 4.38, 42.61], [4.59, 4.22, 42.61], [5.93, 5.79, 42.55], [5.93, 2.81, 42.55], [4.6, 1.24, 42.49], [1.31, 1.4, 42.49], [2.95, 4.3, 41.51], [5.85, 2.65, 40.52], [0.06, 5.94, 40.53], [1.46, 1.32, 40.46], [4.44, 1.32, 40.47], [3.03, 5.94, 40.41], [2.87, 2.65, 40.4], [5.93, 4.3, 39.42], [4.29, 1.4, 38.44], [1.62, 1.24, 38.44], [2.95, 2.81, 38.38], [2.95, 5.79, 38.38], [1.62, 4.22, 38.32], [4.29, 4.38, 38.32], [5.93, 1.32, 37.33], [2.87, 5.63, 36.35], [3.03, 2.97, 36.35], [4.44, 4.3, 36.29], [1.46, 4.3, 36.29], [0.06, 2.97, 36.23], [5.85, 5.63, 36.23], [3.01, 1.32, 35.3], [1.31, 4.29, 34.3], [4.6, 4.28, 34.3], [5.91, 5.79, 34.26], [5.92, 2.81, 34.27], [4.61, 1.33, 34.11], [1.32, 1.33, 34.27], [2.97, 4.2, 33.22], [0.06, 2.65, 32.21], [0.08, 0.01, 32.3], [1.57, 1.32, 32.39], [4.46, 1.35, 32.09], [2.94, 5.87, 32.08], [2.95, 2.57, 32.14], [0.51, 4.3, 31.31], [4.4, 0.95, 30.23], [3.02, 5.66, 30.12], [1.49, 4.78, 29.82]], "relaxed_positions_A": [[2.96, 0.04, 7.28], [1.22, 4.36, 7.42], [4.75, 1.61, 7.42], [2.97, 2.97, 8.92], [5.95, 5.95, 8.99], [4.49, 4.51, 10.52], [1.46, 1.44, 10.52], [5.95, 2.98, 11.95], [2.98, 5.95, 11.95], [4.42, 1.54, 13.37], [1.54, 4.42, 13.37], [5.95, 5.95, 14.91], [2.98, 2.98, 14.91], [1.54, 1.54, 16.45], [4.42, 4.42, 16.45], [2.98, 5.95, 17.87], [5.95, 2.98, 17.87], [1.44, 4.51, 19.3], [4.51, 1.44, 19.3], [2.98, 2.98, 20.83], [5.95, 5.95, 20.83], [4.51, 4.51, 22.37], [1.44, 1.44, 22.37], [5.95, 2.98, 23.79], [2.98, 5.95, 23.79], [4.41, 1.54, 25.23], [1.53, 4.42, 25.2], [0.07, 0.04, 26.76], [2.97, 3.01, 26.76], [1.66, 1.47, 28.31], [4.54, 4.34, 28.24], [5.37, 2.17, 29.11], [3.34, 2.97, 53.26], [4.26, 4.35, 52.8], [5.31, 5.75, 52.89], [3.0, 1.86, 51.81], [1.22, 4.35, 50.95], [4.53, 4.25, 50.87], [5.93, 5.85, 51.1], [0.01, 2.94, 50.67], [4.64, 1.45, 50.78], [1.33, 1.42, 50.91], [2.83, 4.31, 49.84], [0.01, 2.66, 48.8], [5.94, 0.02, 48.97], [1.47, 1.29, 48.83], [4.46, 1.32, 48.83], [2.96, 5.95, 48.77], [2.93, 2.64, 48.76], [5.93, 4.38, 47.81], [4.29, 1.4, 46.85], [1.62, 1.24, 46.85], [2.96, 2.81, 46.79], [2.95, 5.79, 46.79], [1.62, 4.22, 46.73], [4.29, 4.38, 46.73], [5.93, 1.32, 45.75], [2.88, 5.63, 44.76], [3.03, 2.97, 44.76], [4.44, 4.3, 44.7], [1.47, 4.3, 44.7], [0.06, 2.97, 44.64], [5.85, 5.63, 44.64], [2.95, 1.32, 43.66], [1.31, 4.38, 42.67], [4.6, 4.22, 42.68], [5.93, 5.79, 42.62], [5.93, 2.81, 42.62], [4.6, 1.24, 42.56], [1.31, 1.4, 42.56], [2.95, 4.3, 41.57], [5.85, 2.66, 40.59], [0.06, 5.94, 40.59], [1.47, 1.32, 40.53], [4.44, 1.32, 40.53], [3.03, 5.94, 40.47], [2.88, 2.66, 40.47], [5.93, 4.3, 39.49], [4.29, 1.4, 38.5], [1.62, 1.24, 38.5], [2.96, 2.81, 38.44], [2.95, 5.79, 38.44], [1.62, 4.22, 38.38], [4.29, 4.38, 38.38], [5.93, 1.32, 37.4], [2.88, 5.63, 36.41], [3.03, 2.97, 36.41], [4.44, 4.3, 36.35], [1.47, 4.3, 36.35], [0.06, 2.97, 36.29], [5.85, 5.63, 36.29], [3.02, 1.32, 35.34], [1.33, 4.29, 34.33], [4.57, 4.28, 34.33], [5.89, 5.78, 34.26], [5.91, 2.79, 34.27], [4.59, 1.33, 34.17], [1.36, 1.32, 34.28], [2.96, 4.24, 33.21], [0.07, 2.68, 32.21], [0.06, 0.0, 32.29], [1.61, 1.32, 32.38], [4.46, 1.38, 32.01], [2.92, 5.84, 32.04], [2.97, 2.6, 32.15], [0.47, 4.31, 31.32], [4.4, 0.98, 30.16], [2.96, 5.67, 30.05], [1.45, 4.74, 29.82]], "largest_force_eV_per_A": 0.041}, "notes_on_the_results": {"known_limit": "Our DFT code often warns that a k-mesh, which is shifted off Γ, lacks the crystal's symmetry. For 107 bulk crystals with that warning, the HSE06 gaps were within 0.1 eV of VASP's. Its effect on the slabs is untested. ", "warnings": ["Cu₂ZnSiTe₄'s bare levels, and so the dipole, are those of its partly filled plane, and may be far from a real surface's. So may the line-up, where the crystals hardly bond.", "ZnFe₂O₄'s bare levels, and so the dipole, are those of its partly filled plane, and may be far from a real surface's. So may the line-up, where the crystals hardly bond.", "Alone, the slab of Cu₂ZnSiTe₄ has rearranged, moving an atom of Cu by 1.2 Å. Its bare levels are that slab's, and the work is measured against it."]}, "run_times": ["structure search with the learned potential PET-MAD and D3 (109 atoms): 285 s on 16 vCPUs (AMD EPYC).", "r²SCAN+rVV10 potentials and edges of a bulk crystal in our DFT code, 2 runs (8 to 14 atoms): 8 to 14 s each on 16 vCPUs (AMD EPYC).", "HSE06 band edges of a bulk crystal in our DFT code, 2 runs (8 to 14 atoms): 17 to 39 s each on 16 vCPUs (AMD EPYC, Intel Xeon).", "r²SCAN+rVV10 relaxation of a slab in our DFT code, 6 runs (32 to 109 atoms): 52 to 2,355 s each on 16 vCPUs (AMD EPYC, Intel Xeon).", "r²SCAN+rVV10 single point of a slab in our DFT code, 5 runs (32 to 109 atoms): 25 to 389 s each on 16 vCPUs (AMD EPYC, Intel Xeon)."]}